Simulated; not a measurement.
{"property": "energy of slip along a plane", "host": "Mg", "host_structure": "hcp", "slip": "slip by 1/3[1 -1 0 0] on (0 0 0 1)", "series": ["The slip by 1/3[1 -1 0 0] on (0 0 0 1) in hcp crystals", "Slip in hcp Mg"], "definition": "It's the generalised stacking-fault energy: the excess over the perfect crystal, for each unit of area, as the crystal above a plane slips on that below. Its highest value is the unstable fault energy, and isn't a dislocation's Peierls barrier. On the straight path the atoms and the cell relax only along the normal. No atom relaxes along the vector, and the plane keeps its smallest cell, so a lower route may exist.", "method": "r²SCAN, with plane waves and PAW, in a leaning periodic cell of 8 atoms with no vacuum, and one slip plane in its 21 Å. The learned potential PET-MAD mapped 77 shifts, up to 0.6 Å to either side of the straight path. It found no route over 4% lower, and r²SCAN's top fell by under 2% when it was shaken and freed sideways. The plane waves faded out smoothly about a cutoff of 300 eV, with Gaussian smearing of 0.2 eV, and energies are taken to zero width. It was relaxed on 27×27×4 k-points, and its energy is on 38×38×6. The DFT code's search for lower electronic states ran on each final structure, and included magnetic ones. PBEsol, RPBE and LDA repeated the highest points and the end as single points on r²SCAN's structures, at 300, 300 and 300 eV. The structures were scaled by 0.999 for PBEsol, 1.016 for RPBE and 0.986 for LDA, which brings the pure host to that functional's own volume. There is no spin–orbit coupling, and no vibration or temperature. Neighbours are listed out to 3.86 Å, or to 1.22 times the nearest one's distance if that is more.", "known_errors": "The energy of slip hasn't been checked against measurements. Cells half as long again moved six curves' tops by 0.3% on average. A search on a wider grid, with about four times the points, found no lower unbroken path for any of 20 curves drawn at random.", "geometry_r2SCAN": {"vector_in_the_printed_cells_ang": [0.0, 1.836, 0.0], "its_length_ang": 1.836, "gap_between_the_atomic_planes_ang": 2.579}, "straight_path": {"highest_energy_mJ_per_m2": {"r2SCAN": 113, "PBEsol": 94.5, "RPBE": 87.8, "LDA": 97.0}, "agreement": "The methods agree on the sign. They span 25.2, or 26% of their mean size.", "its_share_of_the_vector": 0.55, "steepest_slope_r2SCAN_GPa": 1.74, "curve_r2SCAN": {"share_of_the_vector": [0.1, 0.2, 0.3, 0.4, 0.5, 0.55, 0.6, 0.7, 0.8, 0.9, 1.0], "energy_mJ_per_m2": [12.0, 40.0, 71.3, 96.8, 111, 113, 111, 99.0, 78.9, 59.0, 49.9], "restoring_stress_GPa": [1.19, 1.7, 1.62, 1.11, 0.4, 0.02, -0.34, -0.93, -1.16, -0.89, 0.0], "expansion_along_the_normal_ang": [0.01, 0.03, 0.05, 0.07, 0.08, 0.08, 0.08, 0.06, 0.05, 0.04, 0.02], "shortest_distance_across_the_plane_ang": ["Mg–Mg 3.13", "Mg–Mg 3.11", "Mg–Mg 3.10", "Mg–Mg 3.09", "Mg–Mg 3.10", "Mg–Mg 3.10", "Mg–Mg 3.10", "Mg–Mg 3.11", "Mg–Mg 3.12", "Mg–Mg 3.14", "Mg–Mg 3.18"]}, "at_the_highest_point_r2SCAN": {"on_the_coarser_mesh_mJ_per_m2": 113, "nearest_inequivalent_atoms": [{"element": "Mg", "height_ang": -3.91, "neighbours_ang": "6 Mg at 3.166, 6 Mg at 3.180"}, {"element": "Mg", "height_ang": -1.33, "neighbours_ang": "2 Mg at 3.098, 3 Mg at 3.167, 6 Mg at 3.180, 1 Mg at 3.761"}], "cell_ang": [[3.18, 0.0, 0.0], [1.59, 2.754, 0.0], [0.0, 1.01, 20.706]], "atoms_ang": ["Mg 1.590 0.918 1.251", "Mg 3.180 1.836 3.829", "Mg 1.590 0.918 6.405", "Mg 3.180 1.836 8.986", "Mg 1.590 1.928 11.642", "Mg 3.180 2.846 14.223", "Mg 1.590 1.928 16.799", "Mg 3.180 2.846 19.378"]}}, "energy_at_the_straight_path's_end_mJ_per_m2": {"r2SCAN": 49.9, "PBEsol": 35.1, "RPBE": 32.4, "LDA": 36.2}, "perfect_crystal_r2SCAN": {"space_group": "P6_3/mmc (194)", "unstrained_cell_to_which_the_indices_refer": {"a_ang": 3.18, "b_ang": 3.18, "c_ang": 5.157, "alpha": 90.0, "beta": 90.0, "gamma": 120.0}, "bulk_modulus_at_fixed_shape_and_sites_GPa": 40, "atoms": [{"element": "Mg", "neighbours_ang": "6 Mg at 3.166, 6 Mg at 3.180"}]}, "run_times": ["r²SCAN relaxation of the perfect crystal, in the DFT code (2 atoms): 12 s on 8 vCPUs (AMD EPYC).", "a search of paths of slip on the learned potential PET-MAD (6 atoms): 15 s on 16 vCPUs (AMD EPYC).", "r²SCAN single points of the perfect crystal, in the DFT code (8 atoms): 36 s on 8 vCPUs (AMD EPYC 9755).", "r²SCAN relaxations and single points along a slip, in the DFT code, 3 runs (8 atoms): 162 to 1,396 s each on 16 vCPUs (AMD EPYC 9755).", "PBEsol search for the perfect crystal's volume, in the DFT code (2 atoms): 4 s on 8 vCPUs (AMD EPYC).", "PBEsol single points on r²SCAN's structures, in the DFT code (8 atoms): 111 s on 16 vCPUs (Intel Xeon 6975P-C).", "RPBE search for the perfect crystal's volume, in the DFT code (2 atoms): 5 s on 8 vCPUs (AMD EPYC).", "RPBE single points on r²SCAN's structures, in the DFT code (8 atoms): 141 s on 16 vCPUs (AMD EPYC 9755).", "LDA search for the perfect crystal's volume, in the DFT code (2 atoms): 5 s on 8 vCPUs (AMD EPYC).", "LDA single points on r²SCAN's structures, in the DFT code (8 atoms): 148 s on 16 vCPUs (AMD EPYC 9755)."]}